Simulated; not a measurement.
{"material": "P-1 HfZrO₄(110) [baddeleyite (110)] on P-1 CaGe₂O₅(10-1)", "family": "junctions of semiconductors and insulators", "design": {"substrate": "CaGe2O5", "film": "HfZrO4", "fit": 1}, "method": "One abrupt interface between two stoichiometric slabs in vacuum, at 0 K, with the film strained to the substrate. Indices are on the axes of each space group's standard setting. Each crystal was relaxed beforehand in r²SCAN+rVV10 in VASP. The learned potential PET-MAD ranked its faces and endings, and with D3 chose the arrangement, and but for magnetic metals and some other magnets set the film's thinning and inner displacements and each slab's far face, which DFT holds as they are. r²SCAN+rVV10 in our DFT code (PAW, 480 eV, dipole correction) relaxed up to 6 Å on each side of the interface, and the same atoms of each slab alone, for up to three pairs of endings. The values are those of the pair with the highest work of separation less the cost of its two cuts, which is the potential's less what the bare slabs gain in DFT. Band edges are those of the unstrained bulk crystals in HSE06, plus any spin–orbit shift from r²SCAN in VASP, lined up by the atoms' potentials in each slab's middle, and followed to the interface along any field there.", "check_against_measurements": {"summary": "The valence offsets were compared with published measurements on 103 pairs, whatever face was measured, and the conduction offsets on 40, many of them derived from measured gaps. They were 0.91 and 0.93 eV off (root mean square). Half of the valence offsets were within 0.38 eV, but 19 missed by over 1 eV, and the worst by 3.9 eV. Sorted afterwards, those with a face that is said to be made neutral by a partly filled plane, or with a warning of a field, did no better than predicting no change, and those with a gap of over 6 eV were about 1.2 eV off. The work and the dipole are unchecked. About a fifth of the library was added after this comparison: most of its magnets, ordered alloys and semimetals, every crystal of over 24 atoms, and those with Pr, Nd or a noble gas.", "properties": {"valence offset": {"bar": "missed, with a mean error in a change of 0.92 eV, against a bar of 0.35 and 1.76 for predicting no change", "least_change_taken_as_resolved": "0.95 eV"}, "conduction offset": {"bar": "missed, with a mean error in a change of 0.70 eV, against a bar of 0.35 and 1.42 for predicting no change", "least_change_taken_as_resolved": "0.95 eV"}}}, "warnings": ["HfZrO₄ is a small ordered cell, which stands for a crystal whose mixed atoms are usually disordered. Its gap and band edges may differ from a random one's by a few tenths of an eV.", "Nothing tests how far the two crystals would react in time, or whether this interface could be grown. Other faces, endings or oxygen contents can give very different values."], "caution": "Some of these results are doubtful; see the notes after them.", "substrate": {"formula": "CaGe2O5", "space_group": "P-1", "lattice_lengths_A": [5.413, 5.526, 6.858], "face": "(10-1)", "cells_in_the_ending": 1, "outer_planes_before_relaxing": "O₃, Ge at 0.7 Å, Ge at 1.0 Å, Ge at 1.3 Å", "on_the_relaxed_bare_face": "each element's outermost atom lies at a depth of 0.0 Å for O, 0.6 Å for Ge and 2.7 Å for Ca", "hse06_gap_eV": 4.67, "r2scan_rvv10_gap_without_spin_orbit_coupling_eV": 3.48, "spin_orbit_coupling_included": true, "bare_ionisation_energy_eV": 9.07, "bare_electron_affinity_eV": 4.4}, "film": {"formula": "HfZrO4", "space_group": "P-1", "lattice_lengths_A": [5.118, 5.194, 5.295], "face": "(110)", "cells_in_the_ending": 1, "outer_planes_before_relaxing": "ZrO₃, Hf at 0.5 Å, O at 0.8 Å, O at 1.5 Å", "on_the_relaxed_bare_face": "each element's outermost atom lies at a depth of 0.0 Å for O, 0.4 Å for Zr and 0.5 Å for Hf", "note": "The lattice lengths are the unstrained crystal's, and the bare levels the strained film's.", "hse06_gap_eV": 5.37, "r2scan_rvv10_gap_without_spin_orbit_coupling_eV": 4.29, "spin_orbit_coupling_included": true, "bare_ionisation_energy_eV": 7.16, "bare_electron_affinity_eV": 1.79}, "fit": "2 cells of HfZrO₄(110) on 2 of CaGe₂O₅(10-1), with [001] along [010], in 78.1 Å² and 248 atoms; the film is strained by +4.9% and −2.8% in the plane and −0.4% along its normal", "values": {"valence_offset_eV": -0.55, "conduction_offset_eV": 0.15, "work_of_separation_J_per_m2": 1.75, "shortest_distance_across_A": 1.75, "interface_dipole_eV": -2.47, "alignment": "straddling (type I), with the lower conduction edge in CaGe₂O₅ and the higher valence edge in CaGe₂O₅"}, "standard_errors": {"work_of_separation_J_per_m2": 0.01, "valence_offset_eV": 0.62, "conduction_offset_eV": 0.62, "interface_dipole_eV": 1.67, "shortest_distance_across_A": 0.19}, "definitions": {"valence_offset_eV": "The film's valence edge less the substrate's.", "conduction_offset_eV": "The film's conduction edge less the substrate's.", "work_of_separation_J_per_m2": "The energy to part the interface into two relaxed slabs, with the film still strained.", "shortest_distance_across_A": "The shortest distance between an atom of the substrate and one of the film.", "interface_dipole_eV": "How far joining raises the film's levels against the substrate's, from where a common vacuum level puts them.", "standard_errors": "Rough allowances for tied endings, a field in a slab, charge in r²SCAN's bands or a semimetal's gap on the k-mesh. They aren't statistical, and leave out the method's own error."}, "search": ["the learned potential PET-MAD, with D3's dispersion, relaxed 32 placings of 2 pairs of endings, and has a work of separation of 1.71 J/m² for this one", "CaGe₂O₅ ends, before relaxing and in one cell of its face, in O₃, Ge at 0.7 Å, Ge at 1.0 Å, Ge at 1.3 Å", "HfZrO₄ ends, before relaxing and in one cell of its face, in ZrO₃, Hf at 0.5 Å, O at 0.8 Å, O at 1.5 Å", "HfZrO₄'s indices are on its ordered cell's axes, and its (110) is the (110) face of its parent baddeleyite"], "other_endings": ["in the same DFT with CaGe₂O₅ ending in O₂, Ca at 0.4 Å, Ge at 0.9 Å, Ca at 1.4 Å, which ranks 0.00 J/m² behind: valence offset +0.69 eV, conduction offset +1.38 eV, dipole +0.87 eV and work of separation 1.74 J/m², with a bare ionisation energy of 6.98 eV for CaGe₂O₅ and Zr–O nearest across (its joined cell's furthest atom, of Ca, moved 1.14 Å)", "another pair of endings ties with the first, in this ranking or in the potential's alone, so its values could have come first"], "bonding": "shortest distance across 1.75 Å (O–Ge, the film's atom first); contacts within 1.17 times their covalent radii and 0.7 Å of both atoms' shortest: O–Ge 3.8 per nm² at 1.75–1.99 Å, Zr–O 2.6 per nm² at 2.07–2.10 Å, Hf–O 2.6 per nm² at 2.07–2.08 Å", "structure": {"cell_A": [[5.526, 0.0, 0.0], [-1.175, 14.136, 0.0], [0.0, 0.0, 50.4]], "symbols": "O O Ca Ge Ca O O O O O Ge Ge Ge O O O O O Ca Ge Ca O O O O O Ge Ge Ge O O O O O Ca Ge Ca O O O O O Ge Ge Ge O O O O O Ca Ge Ca O O O O O Ge Ge Ge O O O O O Ca Ge Ca O O O O O Ge Ge Ge O O O O O Ca Ge Ca O O O O O Ge Ge Ge O O O O O Ca Ge Ca O O O O O Ge Ge Ge O O O O O Ca Ge Ca O O O O O Ge Ge Ge O O O O O O Zr Hf O O Hf Zr O O O O O O Zr Hf O O Hf Zr O O O O O O Zr Hf O O Hf Zr O O O O O O Zr Hf O O Hf Zr O O O O O O Zr Hf O O Hf Zr O O O O O O Zr Hf O O Hf Zr O O O O O O Zr Hf O O Hf Zr O O O O O O Zr Hf O O Hf Zr O O O O O O Zr Hf O O Hf Zr O O O O O O Zr Hf O O Hf Zr O O O", "substrate_atoms": 128, "positions_from_the_learned_potential_A": [[0.78, 1.97, 7.27], [3.22, 0.74, 7.47], [-0.16, 3.92, 7.79], [2.26, 1.95, 8.25], [5.13, 0.46, 8.48], [1.73, 3.63, 8.87], [4.15, 2.58, 9.04], [0.39, 5.72, 9.4], [1.83, 1.09, 9.84], [3.09, 5.64, 9.51], [4.49, 6.47, 10.12], [1.7, 4.63, 10.41], [4.35, 2.73, 10.76], [0.28, 3.61, 11.21], [4.67, 1.1, 11.32], [2.94, 3.53, 11.41], [4.66, 6.53, 11.86], [1.73, 5.67, 11.9], [1.41, 1.79, 12.23], [0.77, 6.97, 12.75], [3.49, 5.08, 13.25], [3.19, 1.23, 13.57], [0.26, 0.26, 13.63], [1.99, 3.4, 14.08], [0.18, 5.79, 14.21], [4.67, 3.24, 14.22], [0.55, 4.15, 14.74], [3.24, 2.27, 15.06], [0.39, 0.4, 15.38], [1.8, 1.3, 15.9], [2.94, 5.82, 15.91], [4.48, 1.14, 16.04], [0.69, 4.28, 16.48], [3.29, 3.32, 16.55], [-0.37, 6.53, 16.87], [2.35, 4.64, 17.37], [5.07, 2.76, 17.87], [1.42, 5.97, 18.19], [4.02, 5.01, 18.26], [3.58, 1.08, 18.7], [1.77, 3.47, 18.83], [0.73, 0.92, 18.85], [2.14, 1.82, 19.36], [1.47, 7.02, 19.68], [4.14, 5.17, 20.0], [0.03, 6.05, 20.51], [4.51, 3.5, 20.47], [2.69, 5.89, 20.66], [2.28, 1.92, 21.09], [4.91, 1.02, 21.16], [1.19, 4.18, 21.31], [3.95, 2.3, 21.97], [1.09, 0.57, 22.6], [2.97, 3.68, 22.62], [0.05, 2.87, 22.85], [1.76, 5.95, 23.42], [3.34, 1.17, 23.43], [4.32, 5.85, 23.43], [0.27, 6.61, 24.08], [3.02, 4.68, 24.03], [0.31, 2.96, 24.61], [1.71, 3.93, 25.04], [0.29, 1.24, 24.91], [4.37, 3.93, 25.1], [2.95, 9.04, 7.27], [-0.13, 7.81, 7.47], [2.02, 10.99, 7.79], [4.43, 9.02, 8.25], [1.78, 7.52, 8.48], [3.91, 10.69, 8.87], [0.8, 9.65, 9.04], [2.57, 12.79, 9.4], [4.01, 8.16, 9.84], [-0.26, 12.7, 9.51], [1.14, 13.54, 10.12], [3.88, 11.7, 10.41], [1.0, 9.8, 10.76], [2.45, 10.68, 11.21], [1.32, 8.17, 11.32], [-0.41, 10.6, 11.41], [1.31, 13.6, 11.86], [3.9, 12.74, 11.9], [3.59, 8.85, 12.23], [2.94, 14.03, 12.75], [0.14, 12.15, 13.25], [-0.16, 8.29, 13.57], [2.43, 7.33, 13.63], [4.17, 10.47, 14.08], [2.36, 12.86, 14.21], [1.32, 10.31, 14.22], [2.73, 11.21, 14.74], [-0.11, 9.34, 15.06], [2.57, 7.47, 15.38], [3.98, 8.37, 15.9], [-0.41, 12.89, 15.91], [1.13, 8.21, 16.04], [2.87, 11.35, 16.48], [-0.06, 10.38, 16.55], [1.81, 13.6, 16.87], [4.53, 11.71, 17.37], [1.72, 9.83, 17.87], [3.6, 13.04, 18.19], [0.67, 12.07, 18.26], [0.23, 8.14, 18.7], [3.94, 10.54, 18.83], [2.91, 7.99, 18.85], [4.32, 8.89, 19.36], [3.65, 14.09, 19.68], [0.78, 12.23, 20.01], [2.19, 13.14, 20.51], [1.19, 10.6, 20.54], [-0.66, 12.95, 20.67], [4.46, 9.02, 21.1], [1.56, 8.11, 21.16], [3.29, 11.3, 21.5], [0.6, 9.39, 22.01], [3.25, 7.74, 22.65], [-0.41, 10.76, 22.67], [2.15, 9.88, 23.04], [3.94, 13.03, 23.46], [0.04, 8.22, 23.43], [1.03, 12.95, 23.62], [2.5, 13.76, 24.23], [-0.28, 11.76, 24.09], [2.3, 9.98, 24.9], [3.71, 11.17, 25.08], [3.09, 8.37, 25.04], [0.79, 10.89, 25.22], [1.2, 4.23, 43.13], [4.16, 4.28, 43.1], [1.44, 7.26, 42.95], [-0.19, 2.63, 42.75], [-0.07, 5.91, 42.62], [4.92, 0.6, 42.92], [3.69, 2.41, 41.53], [2.58, 4.12, 41.54], [3.24, 0.41, 41.42], [0.97, 2.66, 41.17], [3.89, 5.8, 41.1], [1.11, 5.68, 40.96], [2.18, 0.78, 39.59], [4.96, 0.87, 39.53], [2.49, 3.76, 39.42], [-0.05, 6.2, 39.27], [0.76, 2.45, 39.12], [-0.27, 4.17, 38.98], [3.72, 5.96, 38.08], [3.36, 0.64, 37.83], [3.54, 3.97, 37.66], [0.98, 6.47, 37.56], [4.73, 2.23, 37.42], [1.96, 2.3, 37.39], [2.3, 4.42, 35.98], [5.05, 4.49, 35.96], [3.27, 0.25, 35.81], [0.72, 2.74, 35.71], [0.89, 6.07, 35.55], [0.53, 0.76, 35.3], [4.46, 2.52, 34.47], [3.51, 4.27, 34.22], [4.28, 0.54, 34.06], [1.72, 3.03, 33.95], [4.88, 5.86, 33.81], [2.11, 5.93, 33.78], [3.03, 0.98, 32.37], [0.26, 1.05, 32.35], [3.42, 3.88, 32.21], [0.87, 6.38, 32.1], [1.63, 2.64, 31.94], [0.69, 4.39, 31.69], [4.67, 6.18, 30.79], [4.23, 0.81, 30.57], [4.42, 4.17, 30.5], [1.93, 6.61, 30.38], [0.04, 2.45, 30.16], [2.83, 2.44, 30.23], [3.13, 4.61, 28.9], [0.38, 4.75, 28.53], [4.08, 0.36, 28.55], [1.69, 2.91, 28.48], [1.83, 6.29, 28.36], [1.29, 0.9, 28.29], [0.28, 2.81, 26.94], [4.32, 4.3, 27.15], [5.24, 0.8, 26.89], [3.23, 2.65, 27.26], [0.1, 6.6, 25.82], [3.12, 5.96, 26.72], [0.62, 11.29, 43.13], [3.57, 11.35, 43.1], [2.03, 0.19, 42.95], [-0.78, 9.7, 42.75], [-0.66, 12.98, 42.62], [4.34, 7.67, 42.92], [3.1, 9.48, 41.53], [1.99, 11.19, 41.54], [2.65, 7.48, 41.42], [0.38, 9.73, 41.17], [3.3, 12.86, 41.1], [0.52, 12.75, 40.96], [1.59, 7.84, 39.59], [4.37, 7.94, 39.53], [1.9, 10.83, 39.42], [-0.63, 13.27, 39.27], [0.18, 9.52, 39.12], [-0.86, 11.24, 38.98], [3.13, 13.03, 38.08], [2.78, 7.71, 37.83], [2.95, 11.04, 37.66], [0.4, 13.54, 37.56], [4.14, 9.29, 37.42], [1.37, 9.37, 37.39], [1.71, 11.49, 35.98], [4.46, 11.56, 35.96], [2.68, 7.31, 35.81], [0.13, 9.81, 35.71], [0.3, 13.14, 35.55], [-0.05, 7.82, 35.3], [3.87, 9.59, 34.47], [2.93, 11.34, 34.22], [3.69, 7.61, 34.06], [1.14, 10.1, 33.95], [4.29, 12.93, 33.81], [1.52, 13.0, 33.78], [2.45, 8.05, 32.37], [-0.32, 8.12, 32.35], [2.84, 10.95, 32.21], [0.28, 13.45, 32.1], [1.04, 9.71, 31.94], [0.1, 11.46, 31.69], [4.07, 13.23, 30.82], [3.67, 7.91, 30.61], [3.86, 11.23, 30.46], [1.3, 13.65, 30.34], [-0.51, 9.47, 30.22], [2.25, 9.59, 30.19], [2.72, 11.75, 28.67], [-0.02, 11.6, 28.74], [3.37, 7.71, 28.57], [1.09, 9.78, 28.42], [1.18, 13.32, 28.29], [0.59, 7.8, 28.1], [-0.59, 9.71, 27.16], [4.02, 11.45, 27.12], [4.22, 7.84, 26.7], [2.36, 9.97, 26.87], [-0.4, 13.13, 26.75], [2.51, 13.71, 26.03]], "relaxed_positions_A": [[0.78, 1.97, 7.27], [3.22, 0.74, 7.47], [-0.16, 3.92, 7.79], [2.26, 1.95, 8.25], [5.13, 0.46, 8.48], [1.73, 3.63, 8.87], [4.15, 2.58, 9.04], [0.39, 5.72, 9.4], [1.83, 1.09, 9.84], [3.09, 5.64, 9.51], [4.49, 6.47, 10.12], [1.7, 4.63, 10.41], [4.35, 2.73, 10.76], [0.28, 3.61, 11.21], [4.67, 1.1, 11.32], [2.94, 3.53, 11.41], [4.66, 6.53, 11.86], [1.73, 5.67, 11.9], [1.41, 1.79, 12.23], [0.77, 6.97, 12.75], [3.49, 5.08, 13.25], [3.19, 1.23, 13.57], [0.26, 0.26, 13.63], [1.99, 3.4, 14.08], [0.18, 5.79, 14.21], [4.67, 3.24, 14.22], [0.55, 4.15, 14.74], [3.24, 2.27, 15.06], [0.39, 0.4, 15.38], [1.8, 1.3, 15.9], [2.94, 5.82, 15.91], [4.48, 1.14, 16.04], [0.69, 4.28, 16.48], [3.29, 3.32, 16.55], [-0.37, 6.53, 16.87], [2.35, 4.64, 17.37], [5.07, 2.76, 17.87], [1.42, 5.97, 18.19], [4.02, 5.01, 18.26], [3.58, 1.08, 18.7], [1.77, 3.47, 18.83], [0.73, 0.92, 18.85], [2.14, 1.82, 19.36], [1.47, 7.02, 19.68], [4.13, 5.17, 20.0], [0.03, 6.05, 20.51], [4.51, 3.5, 20.47], [2.69, 5.9, 20.67], [2.28, 1.92, 21.1], [4.91, 1.02, 21.16], [1.19, 4.17, 21.29], [3.95, 2.3, 21.96], [1.08, 0.56, 22.59], [2.97, 3.69, 22.62], [0.05, 2.88, 22.84], [1.76, 5.95, 23.43], [3.34, 1.18, 23.43], [4.31, 5.87, 23.48], [0.27, 6.63, 24.08], [3.01, 4.68, 24.04], [0.31, 2.97, 24.59], [1.7, 3.92, 25.05], [0.29, 1.25, 24.92], [4.37, 3.92, 25.11], [2.95, 9.04, 7.27], [-0.13, 7.81, 7.47], [2.02, 10.99, 7.79], [4.43, 9.02, 8.25], [1.78, 7.52, 8.48], [3.91, 10.69, 8.87], [0.8, 9.65, 9.04], [2.57, 12.79, 9.4], [4.01, 8.16, 9.84], [-0.26, 12.7, 9.51], [1.14, 13.54, 10.12], [3.88, 11.7, 10.41], [1.0, 9.8, 10.76], [2.45, 10.68, 11.21], [1.32, 8.17, 11.32], [-0.41, 10.6, 11.41], [1.31, 13.6, 11.86], [3.9, 12.74, 11.9], [3.59, 8.85, 12.23], [2.94, 14.03, 12.75], [0.14, 12.15, 13.25], [-0.16, 8.29, 13.57], [2.43, 7.33, 13.63], [4.17, 10.47, 14.08], [2.36, 12.86, 14.21], [1.32, 10.31, 14.22], [2.73, 11.21, 14.74], [-0.11, 9.34, 15.06], [2.57, 7.47, 15.38], [3.98, 8.37, 15.9], [-0.41, 12.89, 15.91], [1.13, 8.21, 16.04], [2.87, 11.35, 16.48], [-0.06, 10.38, 16.55], [1.81, 13.6, 16.87], [4.53, 11.71, 17.37], [1.72, 9.83, 17.87], [3.6, 13.04, 18.19], [0.67, 12.07, 18.26], [0.23, 8.14, 18.7], [3.94, 10.54, 18.83], [2.91, 7.99, 18.85], [4.32, 8.89, 19.36], [3.65, 14.09, 19.68], [0.78, 12.23, 20.0], [2.2, 13.13, 20.51], [1.18, 10.59, 20.53], [-0.66, 12.96, 20.68], [4.46, 9.02, 21.1], [1.56, 8.11, 21.16], [3.31, 11.28, 21.45], [0.6, 9.39, 22.0], [3.24, 7.73, 22.64], [-0.4, 10.78, 22.66], [2.16, 9.89, 23.04], [3.94, 13.03, 23.47], [0.04, 8.23, 23.43], [1.02, 12.96, 23.63], [2.5, 13.77, 24.23], [-0.29, 11.76, 24.09], [2.29, 9.99, 24.89], [3.72, 11.15, 25.09], [3.06, 8.36, 25.05], [0.78, 10.88, 25.21], [1.21, 4.23, 43.14], [4.17, 4.28, 43.11], [1.45, 7.26, 42.95], [-0.18, 2.63, 42.75], [-0.06, 5.91, 42.63], [4.93, 0.6, 42.93], [3.7, 2.41, 41.53], [2.59, 4.12, 41.55], [3.24, 0.41, 41.43], [0.97, 2.66, 41.18], [3.9, 5.8, 41.11], [1.12, 5.69, 40.97], [2.18, 0.78, 39.59], [4.97, 0.87, 39.54], [2.49, 3.76, 39.43], [-0.04, 6.2, 39.28], [0.77, 2.45, 39.13], [-0.26, 4.17, 38.98], [3.73, 5.96, 38.08], [3.37, 0.64, 37.83], [3.55, 3.97, 37.67], [0.99, 6.47, 37.57], [4.74, 2.23, 37.43], [1.97, 2.3, 37.4], [2.3, 4.42, 35.99], [5.06, 4.49, 35.96], [3.28, 0.25, 35.82], [0.72, 2.75, 35.72], [0.9, 6.07, 35.56], [0.54, 0.76, 35.31], [4.47, 2.52, 34.48], [3.52, 4.28, 34.23], [4.29, 0.54, 34.06], [1.73, 3.03, 33.96], [4.89, 5.86, 33.82], [2.12, 5.93, 33.79], [3.04, 0.98, 32.38], [0.27, 1.05, 32.35], [3.43, 3.88, 32.21], [0.88, 6.38, 32.11], [1.64, 2.64, 31.95], [0.69, 4.39, 31.7], [4.67, 6.18, 30.8], [4.23, 0.8, 30.57], [4.42, 4.17, 30.51], [1.93, 6.6, 30.39], [0.05, 2.45, 30.17], [2.84, 2.44, 30.24], [3.12, 4.6, 28.91], [0.37, 4.74, 28.54], [4.08, 0.37, 28.56], [1.67, 2.89, 28.5], [1.83, 6.27, 28.37], [1.3, 0.88, 28.31], [0.24, 2.79, 26.99], [4.3, 4.27, 27.16], [5.25, 0.77, 26.89], [3.19, 2.65, 27.25], [0.12, 6.63, 25.83], [3.11, 5.94, 26.72], [0.62, 11.29, 43.14], [3.58, 11.35, 43.11], [2.04, 0.19, 42.95], [-0.77, 9.7, 42.75], [-0.65, 12.98, 42.63], [4.34, 7.67, 42.93], [3.11, 9.48, 41.53], [2.0, 11.19, 41.55], [2.66, 7.48, 41.43], [0.39, 9.73, 41.18], [3.31, 12.86, 41.11], [0.53, 12.75, 40.97], [1.6, 7.84, 39.59], [4.38, 7.94, 39.54], [1.91, 10.83, 39.43], [-0.63, 13.27, 39.28], [0.18, 9.52, 39.13], [-0.85, 11.24, 38.98], [3.14, 13.03, 38.08], [2.78, 7.71, 37.83], [2.96, 11.04, 37.67], [0.4, 13.54, 37.57], [4.15, 9.29, 37.43], [1.38, 9.37, 37.4], [1.72, 11.49, 35.99], [4.47, 11.56, 35.96], [2.69, 7.31, 35.82], [0.14, 9.81, 35.72], [0.31, 13.14, 35.56], [-0.05, 7.82, 35.31], [3.88, 9.59, 34.48], [2.93, 11.34, 34.23], [3.7, 7.61, 34.06], [1.14, 10.1, 33.96], [4.3, 12.93, 33.82], [1.53, 13.0, 33.79], [2.45, 8.05, 32.38], [-0.32, 8.12, 32.35], [2.84, 10.95, 32.21], [0.29, 13.45, 32.11], [1.05, 9.71, 31.95], [0.11, 11.46, 31.7], [4.07, 13.23, 30.83], [3.67, 7.91, 30.61], [3.87, 11.24, 30.46], [1.31, 13.64, 30.34], [-0.52, 9.46, 30.23], [2.25, 9.59, 30.2], [2.74, 11.77, 28.67], [-0.0, 11.59, 28.74], [3.36, 7.71, 28.57], [1.09, 9.74, 28.43], [1.18, 13.31, 28.3], [0.58, 7.78, 28.14], [-0.59, 9.68, 27.16], [4.03, 11.42, 27.12], [4.2, 7.83, 26.69], [2.36, 9.98, 26.88], [-0.39, 13.12, 26.74], [2.52, 13.7, 26.02]], "largest_force_eV_per_A": 0.016}, "notes_on_the_results": {"warnings": ["The crystals have begun to react or mix, and the values include that. These atoms have lost at least half of their shortest bonds to their own crystal, and are bonded to the other: 1 O of HfZrO₄ (from Hf to Ge)."]}, "run_times": ["structure search with the learned potential PET-MAD and D3 (248 atoms): 1,256 s on 16 vCPUs (AMD EPYC).", "r²SCAN+rVV10 potentials and edges of a bulk crystal in our DFT code, 2 runs (12 to 16 atoms): 6 to 7 s each on 16 vCPUs (AMD EPYC).", "HSE06 band edges of a bulk crystal in our DFT code, 2 runs (12 to 16 atoms): 9 to 16 s each on 16 vCPUs (AMD EPYC).", "r²SCAN+rVV10 relaxation of a slab in our DFT code, 5 runs (120 to 248 atoms): 143 to 1,680 s each on 16 vCPUs (AMD EPYC).", "r²SCAN+rVV10 single point of a slab in our DFT code, 5 runs (120 to 248 atoms): 62 to 459 s each on 16 vCPUs (AMD EPYC, Intel Xeon)."]}